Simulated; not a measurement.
{"what": "One Ar atom of 35 eV hits bare Si₀.₅Ge₀.₅(100), with buckled dimers (p(2×2)), along the normal, as an ion from a plasma would", "aimed_at": "a point 0.1 Å from the middle of the widest gap between the top atoms", "series": "Other records change one of the energy, the projectile, the angle, the aim and the surface.", "method": "Born–Oppenheimer dynamics on r²SCAN forces from plane-wave PAW DFT in VASP, at a cutoff of 400 eV, with the PAW files Si_GW, Ge_d, H_GW and Ar_GW, the Γ point, Gaussian smearing of 0.08 eV and no dipole correction. Our script moved the atoms by velocity Verlet, with a varying time step. The slab was relaxed in r²SCAN, to forces of 0.04 eV/Å, and starts at rest, with no thermal or zero-point motion. The Ar arrives as a neutral atom with 35 eV far from the surface, and stands for an ion that has been neutralised on its way in. The atoms at the slab's back are on weak springs, with friction and a mass of at least 16 daltons, so that they take up the shock as a deep solid would. Atoms over 6.3 Å to the side of the first contact have a weaker friction, which takes up what would have spread sideways, unless the projectile has touched them or they're off their sites. Spin-polarised states are tried as atoms come loose. They're also tried every 70 steps while a bond is broken. If a trial's state is lower, and the atom or group that gains the moment is loose, that gets the difference back as motion, having been pulled back by too high a state. Otherwise the difference is lost. Whatever comes clear of the slab is taken out of the cell, and its energy is corrected for the rest of its way by calculating it and the slab apart. The run ends 60 fs after the last atom had 1 eV or was on its way out, or at a limit of time or steps. It goes on for up to 510 fs after the hardest collision while a halogen, or a projectile heavier than He, is driven in and most of the energy is potential, since it may then rebound. If a bond has changed, an atom other than H is over 2 Å from its place, or the slab has gained or lost an atom, it's then relaxed with its back held, which is a sudden quench.", "surface": "The slab was cut from the bulk crystal, with 7 atomic layers and an H-capped back. The lowest 2 layers and their H are held. The alloy is one random arrangement, with each layer half Ge and every dimer Si–Ge, whereas Ge gathers at a real face. For this impact it was repeated sideways, to 2 times the area. The cell is Ge₅₆Si₅₆H₃₂, over 245 Å², and 9.5 Å thick. Here only 64 atoms count as its back, and the rest are free.", "known_errors": "This is one trajectory, and no yield or mean. The first collision changes smoothly with the aim and the energy, but what leaves and what damage stays can change wholly with a shift of a few tenths of an Å, as a real surface's vibrations would bring. The surface is undamaged, where one under a plasma is soon disordered. The electrons stay in their ground state, so an ion's neutralisation energy and any heating of the electrons are left out. Along the part of its path that lies no more than 1 Å outside the slab, Lindhard and Scharff's formula puts the projectile's loss to them at 2.5 eV (7% of its energy), which is only a rough guide for so slow an atom. The usual cells' sizes and frictions were tested with the learned potential NEP89 and a ZBL repulsion, on 780 impacts of Ar at 25 to 75 eV on 13 surfaces, against cells of about 800 to 1,500 atoms, which for the amorphous ones were wider but no deeper. The projectile's fate was the same in 97%, and the energy that it kept differed by a mean 0.4% of the impact's. Where either cell lost an atom off its top, both lost as many in about 70%. The counts of broken bonds differed by 28% of their mean. This sort of impact hasn't been checked against measurements.", "depths": "Depths count down from the host's top, which is the highest atom of its own elements in the slab at rest, outside any loose molecule, and are negative above that. Bonds are judged by distance.", "first_atoms_near_the_line_of_flight_in_r²SCAN": [{"atom": "Ge", "depth_Å": 2.92, "off_the_line_by_Å": 0.51, "bonded_to": "3 Ge and 1 Si", "its_shortest_bond_Å": 2.44, "Bader_charge_e": -0.06}, {"atom": "Ge", "depth_Å": 4.31, "off_the_line_by_Å": 1.52, "bonded_to": "3 Ge and 1 Si", "its_shortest_bond_Å": 2.41, "Bader_charge_e": -0.08}, {"atom": "Si", "depth_Å": 7.2, "off_the_line_by_Å": 1.94, "bonded_to": "3 Ge and 1 Si", "its_shortest_bond_Å": 2.36, "Bader_charge_e": 0.27}, {"atom": "Ge", "depth_Å": 8.59, "off_the_line_by_Å": 0.45, "bonded_to": "2 Si and 2 H", "its_shortest_bond_Å": 1.51, "Bader_charge_e": 0.36}], "outcome_in_r²SCAN": "The Ar is reflected, and keeps 8.05 eV (23.0% of its energy). Nothing else leaves within 478 fs. Once relaxed, atoms of the slab that have moved by over 1 Å: 1 Ge and 2 Si (the deepest began 4.4 Å beneath the host's top), of which 1 took a like atom's place. The furthest move is 3.98 Å. Bonds between its remaining atoms that are broken: 4 Ge–Si, 3 Si–Si and 3 Ge–Ge. New ones: 6 Ge–Si and 3 Si–Si (2.20 to 2.61 Å).", "the_trajectory_in_r²SCAN": {"fs": 478, "steps": 196, "the_projectile's_greatest_depth_Å": 1.89, "its_closest_approaches_Å": {"Ge": 1.51, "Si": 1.99}, "falls_to_a_lower_electronic_state": ["0.08 eV at 119 fs"], "what_came_clear": [{"what": "Ar", "through": "the top", "clear_after_fs": 155, "kinetic_energy_far_away_eV": 8.05, "degrees_from_the_normal": 17, "turned_by_degrees": 163, "cost_of_the_rest_of_its_way_when_taken_out_eV": 0.02}], "greatest_kinetic_energy_of_one_of_the_slab's_atoms_eV": {"Si": {"in_the_trajectory": 5.22, "from_a_head-on_collision_of_two_free_atoms": 33.94}, "Ge": {"in_the_trajectory": 14.27, "from_a_head-on_collision_of_two_free_atoms": 32.05}}, "where_the_energy_is_at_the_end_eV": {"the_motion_of_all_that_left": 8.05, "the_motion_of_all_that_stayed": 5.63, "potential_energy": 10.35, "taken_up_by_friction": 10.91, "lost_in_changes_of_electronic_state": 0.08, "lost_by_the_total's_error": -0.03}, "some_steps": {"columns": ["fs", "the projectile's depth, Å", "its kinetic energy, eV", "its nearest atom, Å", "the slab's kinetic energy, eV", "the potential energy, eV"], "rows": [[1.0, -2.12, 35.03, "Ge 3.89", 0.0, -0.03], [6.0, -1.47, 34.99, "Ge 3.56", 0.0, 0.02], [11.0, -0.82, 34.71, "Ge 3.04", 0.0, 0.31], [16.0, -0.17, 33.63, "Ge 2.60", 0.01, 1.4], [21.2, 0.48, 30.41, "Ge 2.26", 0.05, 4.58], [26.8, 1.12, 23.24, "Ge 1.90", 0.46, 11.34], [33.8, 1.71, 7.96, "Ge 1.51", 6.15, 21.07], [35.4, 1.78, 6.44, "Ge 1.54", 9.3, 19.36], [64.6, 1.71, 6.61, "Si 2.01", 16.1, 12.36], [102.1, 0.11, 7.39, "Si 3.05", 11.47, 15.88], [123.3, -1.14, 7.98, "Ge 3.35", 6.5, 19.33], [154.6, -3.0, 8.07, "Ge 4.30", 5.94, 17.88], [196.3, null, null, null, 4.93, 17.3], [448.3, null, null, null, 5.84, 10.74]]}}, "the_hardest_collision": {"about": "The step with the greatest force on the projectile, before anything had left. Its potential energy counts from the slab at rest and the projectile far away, and is a single point in each method on r²SCAN's structures. ", "fs": 33.8, "depth_Å": 1.71, "nearest_atom": "Ge", "distance_Å": 1.51, "r²SCAN_force_eV_per_Å": 52.2, "the_projectile's_kinetic_energy_eV": 7.96, "potential_energy_eV": {"r²SCAN": 21.07, "r²SCAN+rVV10": 20.84, "PBEsol": 19.81, "RPBE": 21.55}, "the_methods'_spread": "1.74 eV, which is 5% of the impact's energy"}, "afterwards": {"about": "The slab was relaxed in r²SCAN to forces of 0.07 eV/Å, which can leave a few tenths of an eV of strain. The lasting energy is that of this slab, and of each atom or group that was taken out, relaxed and at rest, over the untouched slab's and the free projectile's. The other methods' are single points on r²SCAN's structures. One k-point couples the damage to its periodic images, so each method's value includes +0.59 eV, by which a shifted 2×2 mesh changes r²SCAN's on the same structures.", "lasting_energy_eV (negative is downhill)": {"r²SCAN": 4.49, "r²SCAN+rVV10": 4.52, "PBEsol": 4.03, "RPBE": 3.51}, "methods_on_its_sign": "they agree", "starting_places_with_no_like_atom_within_1_Å": "1 Ge and 1 Si", "the_furthest_moves_of_over_1_Å": ["Si from -4.47 -4.41 -4.30 to -3.87 -5.01 -0.42", "Si from -1.78 -1.66 -4.41 to -4.41 -4.35 -4.31", "Ge from -0.41 -0.31 -2.92 to -1.55 -1.45 -4.42"]}, "starting_structure": {"about": "36 atoms at and beneath the first contact, relaxed in r²SCAN. All places are in Cartesian Å, with x and y from the aim, and z from the host's top. The line of flight crosses x = y = 0 at z = -0.92.", "cell": [[11.067, 11.067, 0.0], [-11.067, 11.067, 0.0], [0.0, 0.0, 23.5]], "r²SCAN_gap_on_these_k-points_eV": 0.59, "atoms": ["Ge 4.82 -2.41 0.00", "Ge -0.05 -3.67 -0.01", "Ge -0.68 3.15 -0.06", "Si -3.78 0.58 -0.92", "Si 1.77 -5.03 -0.94", "Si 3.02 -1.01 -0.95", "Si -2.51 4.51 -0.97", "Ge 0.87 -1.83 -1.45", "Ge 3.93 -4.26 -1.46", "Ge -1.62 1.30 -1.48", "Si -4.59 3.68 -1.54", "Ge -4.54 -1.53 -1.72", "Si 3.86 1.03 -1.74", "Si -1.68 -4.52 -1.75", "Si 0.97 4.01 -1.75", "Ge -0.41 -0.31 -2.92", "Si 2.41 2.51 -2.92", "Si -3.09 -3.03 -2.97", "Ge 2.41 -3.03 -3.10", "Ge -3.14 2.50 -3.13", "Si 5.15 -0.26 -3.23", "Si -0.37 5.26 -3.23", "Si -0.37 -5.81 -3.23", "Ge 1.04 1.11 -4.31", "Ge 3.77 3.89 -4.38", "Si -1.78 -1.66 -4.41", "Si 3.81 -1.67 -4.48", "Si -1.73 3.87 -4.49", "Ge 0.97 -4.38 -4.57", "Ge -4.54 1.11 -4.58", "Ge -0.37 2.46 -5.80", "Ge 2.41 -0.28 -5.82", "Si -3.08 -0.27 -5.85", "Si -0.41 -2.96 -5.88", "Si 1.02 -1.64 -7.20", "Si -1.74 1.12 -7.20"]}, "run_times": ["r²SCAN relaxation in VASP (144 atoms): 4,425 s on 32 vCPUs (AMD EPYC).", "single points of a free atom or molecule in VASP, in several spin states (r²SCAN) (1 atoms): 32 s on 16 vCPUs (AMD EPYC).", "a leg of a r²SCAN trajectory in VASP, 7 runs (145 atoms): 6,340 to 8,537 s each on 32 vCPUs (AMD EPYC, Intel Xeon).", "r²SCAN relaxation in VASP, after an impact (144 atoms): 2,797 s on 32 vCPUs (AMD EPYC).", "single points in VASP (r²SCAN, r²SCAN+rVV10, PBEsol, RPBE), 3 runs (144 to 145 atoms): 598 to 1,728 s each on 32 vCPUs (AMD EPYC, Intel Xeon).", "single points of a free atom or molecule in VASP, in several spin states (r²SCAN, r²SCAN+rVV10, PBEsol, RPBE) (1 atoms): 54 s on 16 vCPUs (AMD EPYC).", "single point in VASP (r²SCAN), 2 runs (144 atoms): 633 to 846 s each on 32 vCPUs (AMD EPYC, Intel Xeon).", "r²SCAN single point in VASP, with Bader's charges by critic2 (144 atoms): 305 s on 32 vCPUs (AMD EPYC)."]}